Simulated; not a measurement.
{"film": "amorphous In–Ga–Zn oxide (In:Ga:Zn = 5:1:3)", "defect": "one added F", "series": "Added F atoms in amorphous In–Ga–Zn oxide (In:Ga:Zn = 5:1:3), from site to site", "method": "Plane-wave PAW DFT in our DFT code, at the one k-point (¼, ¼, ¼) and at the film's own fixed lattice. r²SCAN found the structures, with the middle of a smooth cutoff at 330 eV in the searches and then at 540 eV. HSE06, DD-PBE0 and HISS are single points at those structures, at 510 eV. DD-PBE0 has 1/ε∞ = 0.255 of exact exchange, by the film's calculated ε∞, and HISS is a double range-separated hybrid. An even number of electrons was relaxed without spin, and then tested for a lower magnetic state in r²SCAN, but not in the hybrids. \"HSE06, relaxed\" is no single point, but has each structure converged again in HSE06. At each charge DFT relaxed starting structures about the site. Where a first round of those gave a form of the wanted sort, with an even number of electrons, a learned potential proposed more. The lowest form of that sort was taken, which needn't be the lowest in the cell. Where hops were searched, it then settled, step by step, into any lower minimum that it reaches with its charge kept, either over less than 0.2 eV or, if that minimum is no hop away, by a way no higher than its lowest hop. The film wasn't annealed about it. Only the ion F⁻ was searched, between the film's atoms or in the place of an O that it pushes out. The first starts lay within about 3.5 Å of the chosen O, and were followed wherever they relaxed to. A hop moves the defect by over 1.5 Å, or changes which anions are bonded to each other. It keeps its charge all the way, and in r²SCAN has a barrier back of at least 0.15 eV. Ways on which the charge leaves for a band weren't aimed at, and don't count. A move of under 2.5 Å counts only if the ion both loses a metal and gains one. Changing places with an O was hardly searched. A hop may only cross the void that it's in, and leaving that can take several times as much, so the lowest doesn't show how mobile it is. A hop's barrier is r²SCAN's highest saddle over the start, with no zero-point energy or correction for images. Where it has several, those within 0.1 eV of that one were tested too, and some lower ones, as where its prefactor is large. Its rate adds the waiting time over any of them that lengthens the wait by a quarter or more in some method. An untested one may still be the slowest. A rate is along that one way, and counts no time in any minimum but the start. A hop's end may fall further. A single hop may be undone, so these aren't the activation energies of diffusion. Climbing-image nudged elastic bands (NEBs) ran towards the likeliest neighbouring minima. A saddle was sought at each hump, and any that converged was relaxed down both sides, until saddles, or NEBs with no hump, joined the two ends, or a few rounds had run. The lowest hops found are given, with each sort of end in turn. Rates are from harmonic transition-state theory with quantum modes and no thermal expansion, times Skodje and Truhlar's tunnelling factor for a parabolic barrier. A prefactor is one saddle's rate divided by exp(−barrier/kT), so it includes the zero-point energy, which the barrier leaves out. Every method's rate has r²SCAN's prefactor, in which any other mode within 15 cm⁻¹ of zero counts as 15. The modes are the whole cell's, at the lower cutoff. Structures and charges are r²SCAN's. A way that was still unjoined after a few rounds of NEBs was dropped, unless those put it under every joined hop, in which case more were run. In, Ga and Zn count as bonded to O, F or N within 2.65, 2.35 and 2.5 Å, and to Cl within 0.35 more. Two anions are bonded within 2.1 Å, or 2.3 with Cl. A metal's count of O leaves out an added O₂. Its bond to O is broken or made if it passes that length by 0.15 Å on both sides.", "film's_making": "The film is modelled by 6 cubic, periodic and stoichiometric cells of 168 atoms, with no surface and no hydrogen of their own. A learned potential cooled each from a melt, at 10 K/ps from 1,900 to 700 K, at no pressure. 2 more of this film's cells were dropped for beginning to crystallise. r²SCAN relaxed the cells to zero pressure, though a cube keeps a shear stress of about 1 GPa, and aged them: it put a vacancy (neutral, and +2) or a proton at each O, or a hydride beside each metal atom, relaxed, undid that and relaxed again, and kept any form that was over 0.04 eV lower with no O–O or metal–metal bond. A wider search can still find lower ones. A sputtered or ALD film isn't made so, and its structure may differ.", "known_errors": "At 14 sites of seven such defects in two compositions, r²SCAN's search was repeated with about twice the starts and paths. Two, of F and Cl in an O's place, found lower starts and hadn't ended. Of the others' 14 lowest barriers, eight stayed within 0.05 eV, and six fell, by 3 to 23%, so a lower hop is often missed. Converged again in cells four times as large, in r²SCAN at the lower cutoff, 13 barriers moved by 0.06 eV (root mean square; 4% of their mean), and one of them by about 20%. Another, which moves 26 atoms, didn't converge there. At the same structures, 94 r²SCAN barriers, none of them O₂'s, differed in VASP by 0.05 eV (root mean square; 4% of their mean), and the oxide ion's by 9%. Against the RPA at the same structures, 131 barriers of F, Cl, N₂ and the oxide ion differed by 8% in r²SCAN, 4% in HSE06, 5% in DD-PBE0 and 14% in HISS (root mean squares, over their mean of 1.3 eV). These defects' prefactors weren't tested, and nor was the harmonic approximation.", "lab_check": "We know of no measured barrier or rate that is surely this defect's, so these values are unchecked.", "cell": {"atoms": "In40 Ga8 Zn24 O96", "side_Å": 12.97, "film's_density_g/cm³": 6.31}, "site": "cell 5, site 89, an O that was chosen at random, apart from its cell's others", "charges": [{"charge": "−1", "start": {"it_is": "a fluoride ion", "its_anions": [{"atom": "F", "its_metals_(and_how_many_O_each_has)": "In at 2.16 Å (5 O), In at 2.23 Å (5 O), Zn at 2.30 Å (4 O)", "Bader_charge_e": -0.81}]}, "search": "21 relaxations at neighbouring places, 23 NEBs and 33 saddles, some of which may be the same", "hops": [{"hop": "F moves to another place", "its_move_Å": 3.76, "its_metals": {"kept": "Zn", "lost": "In2", "gained": "In2Zn2"}, "saddles_on_the_way": 1, "film's_change": {"furthest_move": "F by 3.76 Å", "move_over_0.5_Å": "1 F and 4 O", "bonds_broken": "2 In–O", "bonds_made": "1 In–O, 1 Ga–O and 1 Zn–O"}, "saddle": {"its_unstable_mode_moves_most": "F", "its_anions": [{"atom": "F", "its_metals_(and_how_many_O_each_has)": "Zn at 2.01 Å (4 O), In at 2.08 Å (5 O), Ga at 2.19 Å (4 O)", "Bader_charge_e": -0.81}], "atoms_within_3.5_Å_of_the_moving_F_xyz": "F 0.00 0.00 0.00; Zn -1.27 1.27 -0.89; In 0.95 -1.81 0.39; Ga 1.68 1.40 0.19; O -2.41 -0.08 0.06; O 2.40 -0.27 -0.34; O 0.46 2.33 -0.89; O 1.23 1.30 1.94; In -1.66 -0.82 1.98; O 0.41 -1.31 2.46; O -1.08 -2.61 0.51; Zn -2.25 -1.78 -0.86; O -1.01 1.08 -2.84; Zn 2.19 -0.89 -2.32; O 1.36 -2.52 -1.67", "imaginary_wavenumber_cm⁻¹": 89}, "end": {"it_is": "a fluoride ion", "its_anions": [{"atom": "F", "its_metals_(and_how_many_O_each_has)": "Zn at 2.14 Å (4 O), In at 2.23 Å (5 O), Zn at 2.40 Å (5 O), Zn at 2.44 Å (4 O), In at 2.63 Å (5 O)", "Bader_charge_e": -0.82}]}, "end_over_the_start_eV": {"r²SCAN": 1.0, "HSE06": 1.19, "DD-PBE0": 1.2, "HISS": 1.53, "HSE06, relaxed": 1.17}, "barrier_eV": {"r²SCAN": 1.66, "HSE06": 1.79, "DD-PBE0": 1.8, "HISS": 2.02, "HSE06, relaxed": 1.79}, "barrier's_range_across_methods": {"eV": 0.37, "percent_of_their_mean": 20}, "zero-point_change_eV": -0.05, "rates": {"100 °C": {"prefactor_THz": 42.0, "log10_of_the_rate_per_second": {"r²SCAN": -8.7, "HSE06": -10.6, "DD-PBE0": -10.6, "HISS": -13.7, "HSE06, relaxed": -10.5}, "range_in_decades": 5.0}, "250 °C": {"prefactor_THz": 35.0, "log10_of_the_rate_per_second": {"r²SCAN": -2.4, "HSE06": -3.7, "DD-PBE0": -3.8, "HISS": -6.0, "HSE06, relaxed": -3.7}, "range_in_decades": 3.6}, "400 °C": {"prefactor_THz": 33.0, "log10_of_the_rate_per_second": {"r²SCAN": 1.1, "HSE06": 0.1, "DD-PBE0": 0.1, "HISS": -1.6, "HSE06, relaxed": 0.1}, "range_in_decades": 2.8}}}, {"hop": "F moves to another place", "its_move_Å": 3.61, "its_metals": {"kept": "Zn", "lost": "In2", "gained": "GaZn3"}, "saddles_on_the_way": 2, "film's_change": {"furthest_move": "F by 3.61 Å", "move_over_0.5_Å": "1 F and 1 O", "bonds_broken": "1 In–O"}, "saddle": {"its_unstable_mode_moves_most": "O", "its_anions": [{"atom": "F", "its_metals_(and_how_many_O_each_has)": "Ga at 2.00 Å (4 O), Zn at 2.11 Å (4 O), In at 2.28 Å (4 O), Zn at 2.40 Å (4 O)", "Bader_charge_e": -0.81}], "moving_O's_metals": "Zn at 1.88 Å (4 O), Zn at 2.02 Å (4 O), In at 2.03 Å (6 O)", "atoms_within_3.5_Å_of_the_moving_O_xyz": "O 0.00 0.00 0.00; Zn -0.66 1.71 -0.40; Zn -1.44 -1.38 -0.33; In 1.39 -1.25 0.79; F -2.24 0.28 0.70; O -0.44 -2.55 0.93; O 2.82 0.30 0.16; In -1.11 -0.18 2.62; Ga 2.18 1.95 0.70; O -0.56 1.70 -2.43; O 0.98 2.84 -0.41; O 1.96 -2.04 -1.25; O 1.37 1.67 2.31; O 0.88 -0.86 2.92; O -1.18 -2.10 -2.14; Zn 2.68 -0.37 -1.87; In -0.95 -0.21 -3.20", "imaginary_wavenumber_cm⁻¹": 131}, "end": {"it_is": "a fluoride ion", "its_anions": [{"atom": "F", "its_metals_(and_how_many_O_each_has)": "Zn at 2.06 Å (4 O), Zn at 2.11 Å (4 O), Zn at 2.23 Å (4 O), Ga at 2.32 Å (4 O), Zn at 2.32 Å (5 O)", "Bader_charge_e": -0.81}]}, "end_over_the_start_eV": {"r²SCAN": 1.34, "HSE06": 1.37, "DD-PBE0": 1.37, "HISS": 1.51, "HSE06, relaxed": 1.29}, "barrier_eV": {"r²SCAN": 1.91, "HSE06": 2.02, "DD-PBE0": 2.03, "HISS": 2.24, "HSE06, relaxed": 2.03}, "barrier's_range_across_methods": {"eV": 0.33, "percent_of_their_mean": 16}, "zero-point_change_eV": -0.05, "rates": {"100 °C": {"prefactor_THz": 110.0, "log10_of_the_rate_per_second": {"r²SCAN": -11.8, "HSE06": -13.3, "DD-PBE0": -13.4, "HISS": -16.2, "HSE06, relaxed": -13.3}, "range_in_decades": 4.4}, "250 °C": {"prefactor_THz": 96.0, "log10_of_the_rate_per_second": {"r²SCAN": -4.4, "HSE06": -5.5, "DD-PBE0": -5.6, "HISS": -7.6, "HSE06, relaxed": -5.5}, "range_in_decades": 3.2}, "400 °C": {"prefactor_THz": 91.0, "log10_of_the_rate_per_second": {"r²SCAN": -0.4, "HSE06": -1.2, "DD-PBE0": -1.2, "HISS": -2.8, "HSE06, relaxed": -1.2}, "range_in_decades": 2.5}}}], "barriers_of_the_other_hops_that_were_found,_in_r²SCAN_at_the_lower_cutoff_eV": [2.09, 2.2, 2.3]}], "note_on_the_runs": "A run of rough relaxations has up to four, with the time of all and the steps of the longest.", "run_times": ["rough r²SCAN relaxations of a search, in our DFT code, 6 runs (169 atoms): 177 to 1,771 s each on 4 vCPUs (AMD EPYC, AMD EPYC 9755, Intel Xeon).", "rough r²SCAN bands, with their saddles and descents, in our DFT code, 23 runs (169 atoms): 367 to 6,202 s each on 4 vCPUs (AMD EPYC, AMD EPYC 9755, Intel Xeon).", "r²SCAN saddle search and single point, in our DFT code, 2 runs (169 atoms): 254 to 345 s each on 8 vCPUs (AMD EPYC, AMD EPYC 9755).", "single points in HSE06, DD-PBE0, HISS, with the search for lower states, in our DFT code, 4 runs (169 atoms): 39 to 40 s each on one H100.", "HSE06 saddle search and single point, in our DFT code, 2 runs (169 atoms): 31 to 36 s each on one H100.", "r²SCAN relaxation and single point, in our DFT code, 2 runs (169 atoms): 353 to 418 s each on 8 vCPUs (Intel Xeon).", "HSE06 relaxation and single point, in our DFT code, 2 runs (169 atoms): 24 s each on one H100.", "the whole cell's rough r²SCAN force constants, by finite differences, in our DFT code, 3 runs (169 atoms): 198 to 244 s each on one H100."]}